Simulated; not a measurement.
{"reaction": "Ru(chd)(CO)3 + Cl → Ru(cyclo[CH2CHCHCHCHCH])(CO)3 + HCl", "what": "Abstraction in the gas: Cl takes H from C.", "abbreviations": {"chd": "1,3-cyclohexadiene, C6H8"}, "about": "One reaction of two uncharged molecules in the gas. The first is a precursor for atomic layer or chemical vapour deposition, a fragment of one or the product of its earlier exchanges, and the other a co-reactant, etchant, by-product or radical that it may meet. Such reactions run where doses overlap, and are only analogues of those on a surface. The reaction was listed by rule, so the same pair may react faster in another way, and its molecules may never have been made. Each is taken as a monomer, though some, such as BH3 and many of Al's, dimerise. Formulas show which atoms are joined, and no multiple bonds.", "method": {"program": "PySCF 2.15.1, in Gaussian basis sets with density fitting. Elements beyond Kr have scalar-relativistic core potentials, and lighter ones no relativity.", "search": "The learned potential OrbMol-v2 searched each molecule's shapes, conformers and spins. It sought the path from random guesses with the bonds half made, and by drawing the free molecules together, and followed each saddle down on both sides. Isomers of one complex are taken to interconvert freely.", "structures": "The lowest few forms of each molecule and the lowest path's saddles were relaxed in ωB97X-D3(BJ), in def2-TZVP with def2-SVP on C and H. So were that path's intermediates, and the reactants' complex and the deepest one where the potential binds them by over 34 kJ/mol, in one whole spin. That functional also gave the harmonic vibrations (by finite differences), the dipoles, the Mayer bond orders and the Hirshfeld charges, whose free atoms are spherical, spin-restricted Hartree–Fock ones.", "energies": "Single points on those structures in def2-TZVPD, with no counterpoise correction. ωB97M-V is the main method, and each molecule has the spin that is lowest in it. Open shells are unrestricted, and so is a singlet saddle, pair's complex or molecule with a partly filled d shell, where ωB97X-D3(BJ) finds that lower. Those states were tested for stability only in that functional, from which the others start. The d⁰ molecules of Cr, Ru and Os were tested too, unless a doubt says otherwise, but are taken as open shells only where all four functionals prefer that by 8 kJ/mol or more, since exact exchange favours it. Other singlet molecules are restricted and untested. r²SCAN has no exact exchange, and usually puts barriers too low. Spin–orbit coupling is left out, but for the levels of free O, OH and halogen atoms, which are from separate first-order PBE0 runs in our DFT code.", "thermal_terms": "Ideal gases at 1 bar, of rigid rotors with unscaled harmonic vibrations, each in one conformer. The entropy of modes under about 100 cm⁻¹ is damped by Grimme's formula. All the methods share these terms.", "rates": "Transition-state theory from the free reactants over each saddle, with Eckart's tunnelling. That is in series with their meeting, as hard spheres 5 Å across, and with the products' parting, by detailed balance with such a meeting (or for a single product, with its falling apart at kT/h). They're forward rates, in the limit of high pressure, with any complex in a steady state. An error of 10 kJ/mol changes one eightfold at 300 °C. The shared entropies' error can be tenfold too, and isn't in the spread."}, "known_errors": ["Against measurements on small molecules, ωB97M-V missed three of our five marks. Its reaction enthalpies are off by 7 kJ/mol on average (8%) in 27 cases with no transition metal, which passed, and by 20 (24%) in 14 with one, which missed. Its 16 rates of abstraction are off threefold on average, which passed. Its 12 other rates are off twentyfold, and their changes between like cases by 106%, which missed. The worst are its only two of transition metals: Ti(NMe2)4 with NH3 is ten million times too slow, for no known reason, and Fe(CO)4 with H2, which changes spin, 20,000 times too fast. Its 20 activation energies are off by 7 kJ/mol (42%), which missed. In that order CCSD(T), which lacks that Ti case, is off by 6%, 16%, elevenfold, eightfold and 21%. Four more cases have no calculated rate. Nearly all the rates are of silanes and germanes, and none is of Mo, W, Ru, Rh or Ir, nor of an exchange between centres, a silylation, an addition to an oxo or a transfer of O.", "In 47 random cases with a rate, most of them small, a separate search from other random starts gave one over ten times higher in 1 (2%), by 300,000 times, and over ten times lower in 2.", "DFT refines only the potential's lowest saddle for a stage, unless that fails. "], "molecules": {"Ru(chd)(CO)3": {"spin": "singlet", "reacting_bonds": ["C–H 1.10 Å, order 0.94"], "charges_e": ["Ru +0.28", "C -0.08"], "dipole_D": 2.26, "symmetry_number": 1}, "Cl": {"spin": "doublet", "dipole_D": 0.0, "symmetry_number": 1}, "Ru(cyclo[CH2CHCHCHCHCH])(CO)3": {"spin": "doublet", "charges_e": ["Ru +0.27"], "dipole_D": 2.91, "symmetry_number": 1}, "HCl": {"spin": "singlet", "reacting_bonds": ["Cl–H 1.28 Å, order 0.99"], "charges_e": ["Cl -0.13"], "dipole_D": 1.26, "symmetry_number": 1}}, "reaction_enthalpy_at_298_K_kJ_mol": {"ωB97M-V": -66.2, "PW6B95-D3(BJ)": -73.8, "PBE0-D3(BJ)": -70.1, "r²SCAN-D4": -82.9, "range": "16.7 kJ/mol, 23% of their mean size", "signs": "agree"}, "of_which_zero_point_kJ_mol": -19.4, "reaction_entropy_at_298_K_J_mol_K": 43.3, "ωB97M-V_reaction_free_energy_at_1_bar_kJ_mol": {"100 °C": -82.3, "200 °C": -86.7, "300 °C": -91.1, "400 °C": -95.5}, "paths": [{"whole_spin": "doublet", "tries": 80, "path": "The lowest found. A lower one may exist.", "stages": [{"no_barrier": "On the potential the free reactants can fall together into the products' complex with no barrier. ωB97X-D3(BJ) single points at 19 places on that approach, from +0 to -52 kJ/mol over those molecules in their lowest spins, show none over 4 kJ/mol, though one between two of them wouldn't show, and that functional and basis tend to bind more than ωB97M-V does."}], "lowest_complexes_found": [{"what": "the reactants' complex", "enthalpy_over_the_free_reactants_at_298_K_kJ_mol": {"ωB97M-V": -143.7, "PW6B95-D3(BJ)": -143.6, "PBE0-D3(BJ)": -140.3, "r²SCAN-D4": -153.3, "range": "13.0 kJ/mol, 9% of their mean size", "signs": "agree"}, "entropy_at_298_K_J_mol_K": -92.9, "parting": ["C–H 1.10 Å, order 0.92"], "forming": ["Cl–H 2.78 Å, order 0.00"], "other_bonds_between_the_two": ["Ru–Cl 2.38 Å, order 0.82"], "charge_on_the_first_reactants_atoms_e": 0.34, "spin_on_them": 0.96}]}], "rates": {"no_saddle": "The methods enter only by the reaction's free energy, so their agreement says nothing of the rate's error.", "°C": [100, 200, 300, 400], "log10_rate_constant_cm3_per_molecule_and_s": {"hard spheres": [-9.4, -9.4, -9.3, -9.3]}, "ωB97M-V_log10_chance_per_collision": [0.0, 0.0, 0.0, 0.0], "ωB97M-V_limited_at_300_°C_by": "the reactants' meeting, so this is only a ceiling, and the need to line up can make the real rate far lower"}, "run_times": ["search over shapes, conformers and spins, with the learned potential OrbMol-v2, 3 runs (2 to 21 atoms): 10 to 137 s each on 4 vCPUs (AMD EPYC).", "ωB97X-D3(BJ) relaxations and vibrations, and single points in four functionals, in PySCF, 2 runs (20 to 21 atoms): 2,688 to 5,405 s each on 16 vCPUs (AMD EPYC).", "ωB97X-D3(BJ) relaxations and vibrations, and single points in four functionals, in PySCF, 2 runs (1 to 2 atoms): 4 to 8 s each on 4 vCPUs (AMD EPYC).", "search for a reaction's path, with the learned potential OrbMol-v2 (22 atoms): 1,025 s on 16 vCPUs (AMD EPYC).", "ωB97X-D3(BJ) single points along a path, in PySCF (22 atoms): 1,676 s on 16 vCPUs (Intel Xeon).", "ωB97X-D3(BJ) relaxation of a complex, its vibrations, and single points in four functionals, in PySCF (22 atoms): 5,446 s on 16 vCPUs (AMD EPYC)."]}